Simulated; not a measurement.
{"film": "amorphous In–Hf–Zn oxide (In:Hf:Zn = 3:1:2)", "defect": "one H in an oxygen vacancy", "series": "Single H atoms in oxygen vacancies in amorphous In–Hf–Zn oxide (In:Hf:Zn = 3:1:2), from site to site", "method": "Plane-wave PAW DFT in our DFT code, at the one k-point (¼, ¼, ¼) and at the film's own fixed lattice. r²SCAN found the structures, with the middle of a smooth cutoff at 330 eV in the searches and then at 540 eV. HSE06, DD-PBE0 and HISS are single points at those structures, at 510 eV. DD-PBE0 has 1/ε∞ = 0.251 of exact exchange, by the film's calculated ε∞, and HISS is a double range-separated hybrid. An even number of electrons was relaxed without spin, and then tested for a lower magnetic state in r²SCAN, but in the hybrids only at saddles with a narrow gap. \"HSE06, relaxed\" is no single point, but has each structure converged again in HSE06. At each charge DFT relaxed starting structures about the site, and for a full shell that stayed there a learned potential proposed more. The lowest form at the site was taken, which needn't be the lowest in the cell. Where hops were searched, it then settled, step by step, into any lower minimum that it reaches with its electrons kept, either over less than 0.2 eV or, if that minimum is no hop away, by a way no higher than its lowest hop. Values are for the settled form unless they say otherwise. Only forms with the H on metal were searched, and a hydroxyl beside trapped electrons may lie lower, as one did by 1.1 eV in r²SCAN in a cell of amorphous SnO₂. Further electrons count as the defect's if a metal within 4.2 Å of the H has a good share of them, so their trap may be a new bond beside it. Some starts at −1 moved metals, an O or the H by 1 to 3 Å to make room for one, and how fast such a form arises is unknown. The learned potential followed up only the first round of those starts, and only where that gave a new or lower form. A hop moves an O or H by over 1.5 Å to another site, or changes what an H is bonded to. It keeps any trapped electrons at every minimum and saddle on its way, and in r²SCAN has a barrier back of at least 0.15 eV. Its barrier is r²SCAN's highest saddle over the start, with no zero-point energy or correction for images. Where it has several, those within 0.1 eV of that one were tested too, and some lower ones, as where its prefactor is large. Its rate adds the waiting time over any of them that lengthens the wait by a quarter or more in some method. An untested one may still be the slowest. A rate is along that one way, and counts no time in any minimum but the start. A hop's end may fall further. A single hop may be undone, so these aren't the activation energies of diffusion. Climbing-image nudged elastic bands (NEBs) ran towards the likeliest neighbouring minima. A saddle was sought at each hump, and any that converged was relaxed down both sides, until saddles, or NEBs with no hump, joined the two ends, or a few rounds had run. The lowest hops found are given, with each sort of end in turn. Rates are from harmonic transition-state theory with quantum modes and no thermal expansion, times Skodje and Truhlar's tunnelling factor for a parabolic barrier. A prefactor is one saddle's rate divided by exp(−barrier/kT), so it includes the zero-point energy, which the barrier leaves out. Every method's rate has r²SCAN's prefactor, in which any other mode within 15 cm⁻¹ of zero counts as 15. The modes are the whole cell's, at the lower cutoff. Structures and charges are r²SCAN's. A metal counts as bonded to O and to H within 2.65 and 2.45 Å for In, 2.75 and 2.45 Å for Hf and 2.5 and 2.25 Å for Zn. A bond to O is broken or made if it passes that by 0.15 Å on both sides. Coordinates are in Å from the O, the vacant site, the H or the middle of two H.", "film's_making": "The film is modelled by 6 cubic and periodic cells of 145 atoms, with no surface and no hydrogen of their own. They're fully oxidised (In at +3, Hf at +4, Zn at +2), so no cation dopes them, and they have no carriers. A learned potential cooled each from a melt, at 30 K/ps from 1,900 to 700 K, at no pressure. Its cations began mixed at random, and cells so small can't show whether they would separate. 1 more of this film's cells was dropped for beginning to crystallise. r²SCAN relaxed the cells to zero pressure, though a cube keeps a shear stress, mostly of 1 to 2 GPa, and aged them: it put a vacancy (neutral, and +2) or a proton at each O, or a hydride beside each metal atom, relaxed, undid that and relaxed again, and kept forms that were over 0.04 eV lower with no O–O or metal–metal bond. A wider search can still find lower ones. A sputtered or ALD film isn't made so, and its structure may differ.", "known_errors": "A random sample of defects was repeated, across some tens of amorphous oxides of In or Sn with various other cations. At the same structures, 55 r²SCAN barriers differed in VASP by 0.04 eV (root mean square; 5% of their mean). Against the RPA at the same structures, 227 barriers differed by 14% of their mean in r²SCAN, 8% in HSE06, 7% in DD-PBE0 and 18% in HISS (root mean squares). On average r²SCAN's were 7% lower, and HISS's 7% higher. The following tests are of the same methods in amorphous In–Ga–Zn oxides, and not in this film. At 34 sites r²SCAN's search was repeated with twice the effort and another seed. Of their 50 lowest barriers, 37 stayed within 0.05 eV. The rest moved by a median of 24%, and three several-fold, mostly as the defect began in another form. At the full cutoff and with opposite finite differences, 12 hops' r²SCAN prefactors moved by 0.08 of a decade (root mean square; 20%), but the harmonic approximation itself wasn't tested. Converged again in cells eight times as large, in r²SCAN at the lower cutoff, 61 barriers moved by 0.10 eV (root mean square; 12% of their mean), and most where the defect rearranges the film widely. Nine more had saddles whose filled level lay over r²SCAN's conduction edge or within 0.3 eV of it, and at least four of those ionised. Even with their electrons kept at the defect, the nine fell by 25% on average (17% in HSE06 at those structures), and two by over 75%.", "lab_check": "Nothing that this method gives for defects in this film has been checked against measurements. Against six measured amorphous oxides with Sn or Mg, HSE06's gaps were on average 31% too narrow, and HISS's and DD-PBE0's 12 and 15% off (root mean squares). What follows is of the same method in oxides of In, Ga and Zn alone. We found no measured barrier or rate that is known to be this defect's, so these values are unchecked. Models of films' anneals and transistors' drift that were built on like calculations have missed their tests against measurements.", "cell": {"atoms": "In30 Hf10 Zn20 O85", "side_Å": 12.27, "film's_density_g/cm³": 7.16}, "site": "cell 4, site 89 (InHfZn2), an O that was chosen at random, apart from its cell's others", "charges": [{"charge": "+1", "start": {"vacant_O_site_in_the_perfect_film": {"its_metals_(and_how_many_O_each_has)": "Zn at 1.97 Å (4 O), Zn at 2.04 Å (5 O), In at 2.13 Å (5 O), Hf at 2.16 Å (7 O)", "Bader_charge_e": -1.32, "electron's_potential_energy_over_the_mean_at_O_eV": -0.13}, "hydrogen_is": "H on metal", "hydrogen": [{"nearest_O_Å": 2.678, "its_metals": "Zn at 1.73 Å (3 O), In at 2.13 Å (4 O), Zn at 2.25 Å (4 O), Hf at 2.37 Å (6 O)", "Bader_charge_e": -0.54}]}, "search": "36 relaxations at neighbouring places, 30 NEBs and 38 saddles", "hops": [{"hop": "from H on metal to a hydroxyl", "saddles_on_the_way": 1, "H_moves_Å": [2.33], "film's_change": {"furthest_move": "O by 0.41 Å", "bonds_broken": "1 In–O, 1 Hf–O and 1 Zn–O", "bonds_made": "1 In–O"}, "saddle": {"its_unstable_mode_moves_most": "H", "hydrogen": [{"nearest_O_Å": 1.523, "its_metals": "Zn at 1.78 Å (3 O), In at 1.99 Å (4 O)", "Bader_charge_e": -0.14}], "atoms_within_3.5_Å_of_the_moving_H_xyz": "H 0.00 0.00 0.00; O 1.01 0.57 -0.99; Zn 0.08 0.83 1.58; In -0.29 -1.97 -0.03; Zn 2.51 -0.27 0.07; O -0.38 2.55 0.78; Zn 0.62 2.42 -1.03; O 2.05 0.80 1.68; O -0.18 -1.86 -2.15; O 1.88 -2.14 -0.06; Zn 0.64 -0.11 -2.79; O -2.79 0.57 -0.98; O -2.48 -1.97 -0.56; Hf -3.25 -0.60 0.83", "imaginary_wavenumber_cm⁻¹": 1150}, "end": {"hydrogen_is": "a hydroxyl", "hydrogen": [{"nearest_O_Å": 0.978, "next_O_Å": 2.62, "between_those_O_Å": 2.99, "nearest_O's_metals": "Zn at 1.97 Å (4 O), Zn at 2.02 Å (5 O), Zn at 2.18 Å (5 O)", "Bader_charge_e": 0.5}], "trapped_electrons": {"of_the_highest_filled_level": "In with 4 O has 18% (and gains 0.70 e), Zn with 3 O has 15% (and gains 0.41 e)", "closest_of_those_metals": "In–Zn at 2.98 Å, against 3.47 in the perfect film"}}, "end_over_the_start_eV": {"r²SCAN": 0.13, "HSE06": 0.02, "DD-PBE0": 0.03, "HISS": 0.19, "HSE06, relaxed": 0.02}, "barrier_eV": {"r²SCAN": 1.18, "HSE06": 1.24, "DD-PBE0": 1.25, "HISS": 1.46, "HSE06, relaxed": 1.24}, "barrier's_range_across_methods": {"eV": 0.29, "percent_of_their_mean": 22}, "zero-point_change_eV": -0.04, "rates": {"100 °C": {"prefactor_THz": 16.0, "log10_of_the_rate_per_second": {"r²SCAN": -2.7, "HSE06": -3.6, "DD-PBE0": -3.7, "HISS": -6.5, "HSE06, relaxed": -3.5}, "range_in_decades": 3.9, "H's_rate_over_D's": 2.6}, "250 °C": {"prefactor_THz": 7.7, "log10_of_the_rate_per_second": {"r²SCAN": 1.6, "HSE06": 0.9, "DD-PBE0": 0.8, "HISS": -1.2, "HSE06, relaxed": 1.0}, "range_in_decades": 2.7, "H's_rate_over_D's": 1.8}, "400 °C": {"prefactor_THz": 6.0, "log10_of_the_rate_per_second": {"r²SCAN": 4.0, "HSE06": 3.5, "DD-PBE0": 3.4, "HISS": 1.8, "HSE06, relaxed": 3.5}, "range_in_decades": 2.1, "H's_rate_over_D's": 1.6}}}, {"hop": "from H on metal to a hydroxyl", "saddles_on_the_way": 1, "H_moves_Å": [2.45], "film's_change": {"furthest_move": "Zn by 0.51 Å", "move_over_0.5_Å": "1 Zn", "bonds_broken": "1 Zn–O"}, "saddle": {"its_unstable_mode_moves_most": "H", "hydrogen": [{"nearest_O_Å": 1.406, "next_O_Å": 2.65, "between_those_O_Å": 2.97, "nearest_O's_metals": "Zn at 2.06 Å (4 O), In at 2.10 Å (6 O), In at 2.16 Å (7 O)", "its_metals": "Zn at 1.82 Å (4 O), Zn at 2.13 Å (4 O), In at 2.14 Å (4 O)", "Bader_charge_e": -0.08}], "atoms_within_3.5_Å_of_the_moving_H_xyz": "H 0.00 0.00 0.00; O 0.55 -0.41 1.23; Zn -0.01 1.70 -0.66; Zn -1.31 0.39 1.64; In -0.37 -0.94 -1.89; O 1.91 1.82 -0.17; O -0.41 2.10 1.70; In 0.87 -2.47 1.04; O 1.78 -1.15 -1.91; In 1.84 1.12 2.03; O -0.39 -2.83 -0.90; Zn 2.40 0.73 -1.79; O 0.81 1.53 -2.73; O -3.22 0.71 1.15", "imaginary_wavenumber_cm⁻¹": 1238}, "end": {"hydrogen_is": "a hydroxyl", "hydrogen": [{"nearest_O_Å": 0.976, "next_O_Å": 2.13, "between_those_O_Å": 2.78, "nearest_O's_metals": "In at 2.12 Å (6 O), In at 2.18 Å (7 O), Zn at 2.33 Å (4 O)", "Bader_charge_e": 0.58}], "trapped_electrons": {"of_the_highest_filled_level": "Zn with 3 O has 16% (and gains 0.51 e), In with 4 O has 14% (and gains 0.55 e), Zn with 4 O has 8% (and gains 0.17 e)", "closest_of_those_metals": "Zn–Zn at 2.75 Å, against 2.82 in the perfect film"}}, "end_over_the_start_eV": {"r²SCAN": 0.43, "HSE06": 0.34, "DD-PBE0": 0.34, "HISS": 0.54, "HSE06, relaxed": 0.34}, "barrier_eV": {"r²SCAN": 1.25, "HSE06": 1.29, "DD-PBE0": 1.3, "HISS": 1.55, "HSE06, relaxed": 1.29}, "barrier's_range_across_methods": {"eV": 0.31, "percent_of_their_mean": 23}, "zero-point_change_eV": -0.06, "rates": {"100 °C": {"prefactor_THz": 100.0, "log10_of_the_rate_per_second": {"r²SCAN": -2.8, "HSE06": -3.4, "DD-PBE0": -3.6, "HISS": -6.9, "HSE06, relaxed": -3.4}, "range_in_decades": 4.1, "H's_rate_over_D's": 3.2}, "250 °C": {"prefactor_THz": 41.0, "log10_of_the_rate_per_second": {"r²SCAN": 1.6, "HSE06": 1.2, "DD-PBE0": 1.0, "HISS": -1.3, "HSE06, relaxed": 1.2}, "range_in_decades": 2.9, "H's_rate_over_D's": 2.0}, "400 °C": {"prefactor_THz": 29.0, "log10_of_the_rate_per_second": {"r²SCAN": 4.1, "HSE06": 3.8, "DD-PBE0": 3.7, "HISS": 1.9, "HSE06, relaxed": 3.8}, "range_in_decades": 2.3, "H's_rate_over_D's": 1.7}}}, {"hop": "from H on metal to a hydroxyl", "saddles_on_the_way": 1, "H_moves_Å": [2.73], "film's_change": {"furthest_move": "O by 0.51 Å", "move_over_0.5_Å": "1 O", "bonds_made": "1 In–O"}, "saddle": {"its_unstable_mode_moves_most": "H", "hydrogen": [{"nearest_O_Å": 1.486, "its_metals": "In at 2.04 Å (4 O), Zn at 2.13 Å (4 O), Hf at 2.23 Å (6 O)", "Bader_charge_e": -0.18}], "atoms_within_3.5_Å_of_the_moving_H_xyz": "H 0.00 0.00 0.00; O -1.26 -0.77 0.16; In 1.29 -0.12 -1.57; Zn 0.56 1.08 1.75; Hf -1.63 1.31 -0.76; O -1.07 -0.17 -2.18; O -1.50 1.55 1.38; O 1.41 -2.06 -0.60; Zn -0.91 -2.02 1.58; O 2.48 0.33 2.05; In 2.61 -1.57 1.21; O 0.93 -2.14 2.31; Hf -2.73 -1.50 -1.23; O -0.19 0.36 3.43; Zn 1.87 2.95 -0.11", "imaginary_wavenumber_cm⁻¹": 1289}, "end": {"hydrogen_is": "a hydroxyl", "hydrogen": [{"nearest_O_Å": 0.974, "next_O_Å": 1.91, "between_those_O_Å": 2.81, "nearest_O's_metals": "Zn at 1.98 Å (4 O), Hf at 2.28 Å (7 O), Hf at 2.45 Å (6 O)", "Bader_charge_e": 0.6}], "trapped_electrons": {"of_the_highest_filled_level": "In with 4 O has 17% (and gains 0.76 e), Zn with 3 O has 13% (and gains 0.36 e), Zn with 4 O has 4% (and gains 0.08 e)", "closest_of_those_metals": "In–Zn at 2.76 Å, against 3.47 in the perfect film"}}, "end_over_the_start_eV": {"r²SCAN": -0.19, "HSE06": -0.28, "DD-PBE0": -0.28, "HISS": -0.12, "HSE06, relaxed": -0.28}, "barrier_eV": {"r²SCAN": 1.62, "HSE06": 1.65, "DD-PBE0": 1.66, "HISS": 1.9, "HSE06, relaxed": 1.64}, "barrier's_range_across_methods": {"eV": 0.28, "percent_of_their_mean": 17}, "zero-point_change_eV": -0.06, "rates": {"100 °C": {"prefactor_THz": 460.0, "log10_of_the_rate_per_second": {"r²SCAN": -7.2, "HSE06": -7.7, "DD-PBE0": -7.8, "HISS": -11.0, "HSE06, relaxed": -7.4}, "range_in_decades": 3.8, "H's_rate_over_D's": 3.4}, "250 °C": {"prefactor_THz": 160.0, "log10_of_the_rate_per_second": {"r²SCAN": -1.4, "HSE06": -1.7, "DD-PBE0": -1.8, "HISS": -4.1, "HSE06, relaxed": -1.6}, "range_in_decades": 2.7, "H's_rate_over_D's": 2.0}, "400 °C": {"prefactor_THz": 110.0, "log10_of_the_rate_per_second": {"r²SCAN": 2.0, "HSE06": 1.7, "DD-PBE0": 1.6, "HISS": -0.2, "HSE06, relaxed": 1.8}, "range_in_decades": 2.1, "H's_rate_over_D's": 1.7}}}]}], "note_on_the_runs": "A run of rough relaxations has up to four, with the time of all and the steps of the longest.", "run_times": ["rough r²SCAN relaxations of a search, in our DFT code, 9 runs (145 atoms): 432 to 3,918 s each on 4 vCPUs (AMD EPYC, Intel Xeon).", "rough r²SCAN bands, with their saddles and descents, in our DFT code, 30 runs (145 atoms): 341 to 4,809 s each on 4 vCPUs (AMD EPYC, Intel Xeon).", "r²SCAN saddle search and single point, in our DFT code, 3 runs (145 atoms): 530 to 1,155 s each on 8 vCPUs (Intel Xeon).", "single points in HSE06, DD-PBE0, HISS, with the search for lower states, in our DFT code, 6 runs (145 atoms): 43 to 71 s each on one H100.", "HSE06 saddle search and single point, in our DFT code, 3 runs (145 atoms): 29 to 34 s each on one H100.", "r²SCAN relaxation and single point, in our DFT code, 3 runs (145 atoms): 179 to 483 s each on 8 vCPUs (AMD EPYC, Intel Xeon).", "HSE06 relaxation and single point, in our DFT code, 3 runs (145 atoms): 25 to 28 s each on one H100.", "the whole cell's rough r²SCAN force constants, by finite differences, in our DFT code, 4 runs (145 atoms): 157 to 229 s each on one H100."]}